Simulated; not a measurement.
{"property": "nucleation of a metal on a surface: a small cluster, flat against heaped", "metal": "Co", "atoms": 6, "substrate": "monolayer MoSe₂", "series": ["Co clusters on monolayer MoSe₂, by the number of atoms", "Clusters of 6 atoms on monolayer MoSe₂, by the metal", "Clusters of 6 Co atoms, by the substrate"], "slab": "It's one free-standing layer. Its cell has 48 atoms.", "method": "Plane-wave PAW DFT, with a dipole correction, a 2×2 k-mesh and 0.03 eV of Gaussian smearing, from which the energies are extrapolated to none. r²SCAN+rVV10 (cutoff 510 eV) chose the structures. PBEsol (420 eV) and rev-vdW-DF2 (420 eV) relaxed those again wherever they give a value, with no wider search. Each of these has its own lattice constant. HSE06+D3(BJ) (420 eV) gives single points on r²SCAN+rVV10's structures. In the DFT code each final energy had a search for lower electronic states with collinear spins, which doesn't try every magnetic order. There is no spin–orbit, zero-point or thermal term, and no vibrations were calculated. The free atom is in each method's lowest state, which needn't be the real atom's.", "search": "The learned potentials PET-MAD-S v1.6.0 and PET-OMat-S v1.0.0 (with D3) and a third one relaxed 510 random, grown and altered starts, and any that split or came within 4.3 Å of its periodic image was dropped. r²SCAN+rVV10 at 450 eV on a 1×1 k-mesh shifted off Γ began to relax 22 of their low structures, and went on with 7, of which 4 had the full settings. A potential also chose some of the relaxations' steps, but every structure here ends on DFT's own forces (at most 0.06 eV/Å, or 0.08 in the other relaxed methods).", "definitions": "A cluster is heaped if an atom sits on top of others, or stands over 1.2 Å above one and clearly further from the slab, so an upright one counts. Any other is called flat, and can be tilted, puckered or even three-dimensional. Either may be a saddle. One under which a bond of the slab has parted counts apart, as reacted. Reactions, alloying and defects weren't searched for. But for their difference, the energies are of the lower of flat and heaped, and a positive binding is a gain.", "known_errors": "This method missed our own marks against measurements. In r²SCAN+rVV10, dimers' binding on metals had a median error of 47% (0.09 eV; always guessing the measured median gives 34%), too strong in 6 of 14, with the right sign in 10 of 11 changes over 0.1 eV. Lone atoms' binding, nearly all on metals, had a median error of 26% (0.53 eV; always guessing the measured median gives 15%), too strong in 21 of 26, with the right sign in 48 of 62 changes over 0.1 eV. Whether the flat cluster of six is the lower gave the observed wetting in 50 of 59 pairs, and wrongly said 'wets' in 9 and 'does not wet' in 0, while guessing that metals alone are wetted gets 50. No nitride, silica or passivated face was among these. A search of twice the effort from another seed, on 25 random pairs of this sort, ended over 0.1 eV lower for 8 of 129 structures and as much higher for 1 (by at most 1.2 eV, or 11% of that one's binding against free atoms). It found 6 forms that the first hadn't, and missed 3. With a denser mesh (and a metal one layer thicker) or a wider sheet, the binding per atom of 12 clusters of four against free atoms moved by at most 0.09 eV (2%). Heaped less flat moved by at most 0.11 eV (10% of its mean size), but for one case whose new search missed the lowest heap, by 2.0 eV.", "doubts": ["Some of these results are doubtful; see the notes after them."], "note": "Its flat form's atoms differ in height by 1.4 Å, so that form isn't a level layer.", "energies_eV": {"heaped less flat, for the whole cluster (positive if flat is lower)": {"r²SCAN+rVV10": -0.75, "HSE06+D3(BJ)": -0.1}, "binding per atom, against lone adatoms": {"r²SCAN+rVV10": 0.86, "PBEsol": 0.8, "rev-vdW-DF2": 0.84, "HSE06+D3(BJ)": 0.85}, "binding of the last atom, against a lone adatom": {"r²SCAN+rVV10": 1.58, "PBEsol": 1.33, "rev-vdW-DF2": 1.36}, "energy per atom over the bulk metal": {"r²SCAN+rVV10": 2.04, "PBEsol": 2.08, "rev-vdW-DF2": 2.0}, "binding per atom, against free atoms": {"r²SCAN+rVV10": 2.86, "PBEsol": 3.74, "rev-vdW-DF2": 3.17, "HSE06+D3(BJ)": 2.05}, "binding against two clusters, of 4 and 2 atoms": {"r²SCAN+rVV10": 1.96, "PBEsol": 1.62, "rev-vdW-DF2": 1.71, "HSE06+D3(BJ)": 1.95}, "binding against two clusters, of 3 and 3 atoms": {"r²SCAN+rVV10": 2.56, "PBEsol": 2.36, "rev-vdW-DF2": 2.35}}, "agreement_on_the_sign": {"heaped less flat, for the whole cluster (positive if flat is lower)": "all 2 methods agree", "binding per atom, against lone adatoms": "all 4 methods agree"}, "changes_of_form": ["In PBEsol the flat cluster became heaped.", "In rev-vdW-DF2 the flat cluster became heaped."], "structures_in_r²SCAN+rVV10": {"surface_cell_ang": [[13.22, 0.0], [6.61, 11.44]], "flat": {"shape": "three-dimensional", "raised_atoms": 0, "distances_between_neighbours_ang": [2.29, 2.32, 2.34, 2.36, 2.36, 2.36, 2.37, 2.38, 2.41], "each_atom's_nearest_in_the_slab_ang": ["Se 2.38", "Se 2.56", "Se 2.67", "Se 2.28, Se 2.28, Se 2.30", "Se 2.41", "Se 2.42"], "heights_over_the_clean_slab's_highest_atom_but_H_ang": [2.37, 2.53, 2.61, 1.17, 2.15, 2.2], "largest_move_of_a_slab_atom_but_H_ang": 0.15, "bader_charge_e": 0.88, "atoms'_Hirshfeld_moments_muB": [2.0, 2.2, 2.3, 1.5, 2.1, 2.1], "moment_of_the_cell_muB": 12.0, "highest_filled_and_lowest_empty_level_on_the_mesh_from_the_vacuum_eV": [-4.55, -3.93], "binding_within_the_cluster_lifted_off_and_frozen_eV": 12.11, "binding_of_that_frozen_cluster_to_the_slab_eV": 4.29, "distance_to_its_periodic_image_ang": 8.5, "atoms_from_its_middle_ang": ["Co 0.00 1.28 0.20", "Co -1.16 -0.72 0.36", "Co 1.13 -0.76 0.44", "Co 0.04 -2.31 -1.00", "Co 2.35 1.22 -0.02", "Co -2.36 1.28 0.03"], "nearest_slab_atoms_ang": ["Se 1.79 -1.33 -2.08", "Se -1.72 -1.33 -2.06", "Se 0.02 -4.33 -2.10", "Se 0.03 1.51 -2.17", "Se 3.34 1.51 -2.20", "Se -3.29 1.50 -2.20", "Mo 0.03 -2.34 -3.75"]}, "heaped": {"shape": "three-dimensional", "raised_atoms": 3, "distances_between_neighbours_ang": [2.32, 2.32, 2.33, 2.33, 2.33, 2.34, 2.35, 2.36, 2.36, 2.95, 2.95, 3.19], "each_atom's_nearest_in_the_slab_ang": ["Se 2.26, Se 2.49, Se 2.49", "Se 2.25, Se 2.32, Se 2.40", "Se 3.47", "Se 3.47", "Se 2.25, Se 2.32, Se 2.39", "Se 3.29"], "heights_over_the_clean_slab's_highest_atom_but_H_ang": [1.42, 1.27, 3.13, 3.13, 1.27, 2.86], "largest_move_of_a_slab_atom_but_H_ang": 0.1, "bader_charge_e": 0.86, "atoms'_Hirshfeld_moments_muB": [1.8, 1.5, 2.4, 2.4, 1.5, 2.3], "moment_of_the_cell_muB": 12.0, "highest_filled_and_lowest_empty_level_on_the_mesh_from_the_vacuum_eV": [-4.3, -3.8], "binding_within_the_cluster_lifted_off_and_frozen_eV": 13.28, "binding_of_that_frozen_cluster_to_the_slab_eV": 3.86, "distance_to_its_periodic_image_ang": 10.0, "atoms_from_its_middle_ang": ["Co 1.49 -0.86 -0.76", "Co 0.15 1.76 -0.91", "Co -0.07 -1.30 0.95", "Co 1.09 0.72 0.95", "Co -1.45 -1.01 -0.91", "Co -1.21 0.70 0.68"], "nearest_slab_atoms_ang": ["Se 0.04 -0.02 -2.27", "Se -1.60 -2.97 -2.14", "Se 1.77 2.87 -2.14", "Se -3.27 -0.05 -2.13", "Se -1.59 2.86 -2.13", "Se 1.73 -2.92 -2.14", "Se 3.39 -0.04 -2.14", "Mo -1.64 -1.03 -3.86", "Mo 0.08 1.94 -3.86", "Mo 1.76 -1.01 -3.85"]}}, "states_in_HSE06+D3(BJ)": {"flat": {"moment_of_the_cell_muB": 12.0, "highest_filled_and_lowest_empty_level_on_the_mesh_from_the_vacuum_eV": [-4.37, -3.58]}, "heaped": {"moment_of_the_cell_muB": 12.0, "highest_filled_and_lowest_empty_level_on_the_mesh_from_the_vacuum_eV": [-4.36, -3.43]}, "clean slab": {"band_edges_from_the_vacuum_on_a_3x3_mesh_through_Gamma_eV": [-5.72, -3.81]}, "D3's_part_of_heaped_less_flat_which_can_jump_with_coordination_eV": 0.06}, "lone_adatom": {"binding_against_the_free_atom_eV": {"r²SCAN+rVV10": 1.99, "PBEsol": 2.94, "rev-vdW-DF2": 2.33, "HSE06+D3(BJ)": 1.21}, "in_r²SCAN+rVV10": {"each_atom's_nearest_in_the_slab_ang": ["Se 2.20, Se 2.22, Se 2.26"], "heights_over_the_clean_slab's_highest_atom_but_H_ang": [0.99], "largest_move_of_a_slab_atom_but_H_ang": 0.17, "bader_charge_e": 0.39, "atoms'_Hirshfeld_moments_muB": [1.3], "moment_of_the_cell_muB": 1.0, "highest_filled_and_lowest_empty_level_on_the_mesh_from_the_vacuum_eV": [-4.51, -3.89]}}, "free_atom's_unpaired_electrons": {"r²SCAN+rVV10": 3.0, "PBEsol": 3.0, "rev-vdW-DF2": 3.0, "HSE06+D3(BJ)": 3.0}, "bulk_metal_cohesive_energy_eV": {"r²SCAN+rVV10": 4.89, "PBEsol": 5.82, "rev-vdW-DF2": 5.17}, "fcc_Co_over_the_hcp_that_is_the_reference_eV": {"r²SCAN+rVV10": -0.04, "PBEsol": 0.02, "rev-vdW-DF2": 0.02}, "clean_slab_in_r²SCAN+rVV10": {"band_edges_from_the_vacuum_on_a_3x3_mesh_through_Gamma_eV": [-5.58, -4.01]}, "other_runs": "Those of the lone adatom, the clean slab and the other references are in this pair's record of two atoms, and each smaller cluster's in its own.", "notes_on_the_results": {"doubts": ["With 2, 3, 4 and 5 Co a reacted structure lies lower in r²SCAN+rVV10, so the intact ones that the energies use are only metastable.", "The program questioned the state or energy of the flat cluster in HSE06+D3(BJ) (dispersion_reference_change) and the heaped cluster in HSE06+D3(BJ) (dispersion_reference_change)."]}, "run_times": ["relaxations with a learned potential, and not DFT, 5 runs (54 atoms): 1 to 29 s each on one shared H100.", "search for a cluster's structures on the learned potential PET-MAD-S v1.6.0 (54 atoms): 358 s on 8 vCPUs (Intel Xeon).", "search for a cluster's structures on the learned potential PET-OMat-S v1.0.0 (54 atoms): 302 s on 8 vCPUs (Intel Xeon).", "r²SCAN+rVV10 points of a first look at a cluster, in the DFT code, 8 runs (54 atoms): 220 to 626 s each on 8 vCPUs (AMD EPYC, AMD EPYC 9755, Intel Xeon).", "r²SCAN+rVV10 points of a first look at a cluster (first steps chosen on PET-MAD-S v1.6.0, corrected to them), in the DFT code, 9 runs (54 atoms): 210 to 718 s each on 8 vCPUs (AMD EPYC, AMD EPYC 9755, Intel Xeon).", "r²SCAN+rVV10 points of a first look at a cluster (first steps chosen on PET-OMat-S v1.0.0, corrected to them), in the DFT code, 5 runs (54 atoms): 205 to 553 s each on 8 vCPUs (AMD EPYC, AMD EPYC 9755).", "r²SCAN+rVV10 points that relax a cluster (first steps chosen on PET-OMat-S v1.0.0, corrected to them), in the DFT code, 4 runs (54 atoms): 358 to 1,407 s each on 8 vCPUs (AMD EPYC, AMD EPYC 9755, Intel Xeon).", "r²SCAN+rVV10 points that relax a cluster, in the DFT code, 3 runs (54 atoms): 304 to 757 s each on 8 vCPUs (AMD EPYC 9755, Intel Xeon).", "r²SCAN+rVV10 points that relax a cluster, with the search for lower states (first steps chosen on PET-OMat-S v1.0.0, corrected to them), in the DFT code, 3 runs (54 atoms): 1,545 to 3,961 s each on 16 vCPUs (AMD EPYC, Intel Xeon, Intel Xeon 6975P-C).", "r²SCAN+rVV10 points that relax a cluster, with the search for lower states, in the DFT code (54 atoms): 2,501 s on 16 vCPUs (AMD EPYC).", "PBEsol points that relax a cluster, with the search for lower states (first steps chosen on PET-OMat-S v1.0.0, corrected to them), in the DFT code, 2 runs (54 atoms): 371 to 563 s each on 16 vCPUs (AMD EPYC).", "rev-vdW-DF2 points that relax a cluster, with the search for lower states (first steps chosen on PET-OMat-S v1.0.0, corrected to them), in the DFT code, 2 runs (54 atoms): 625 to 1,086 s each on 16 vCPUs (Intel Xeon, Intel Xeon 6975P-C).", "HSE06+D3(BJ) single point of a cluster on its slab, with the search for lower states, in the DFT code, 2 runs (54 atoms): 6,592 to 8,258 s each on 32 vCPUs (AMD EPYC, Intel Xeon).", "r²SCAN+rVV10 single points of a cluster lifted off its slab, with the search for lower states, in the DFT code, 2 runs (6 atoms): 945 to 1,612 s each on 8 vCPUs (AMD EPYC 9755)."]}